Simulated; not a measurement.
{"material": "amorphous Ge₂₀Sb₉Te₄₁.₉S₂₉.₁", "family": "chalcogenide glasses", "design": {"Ge": 20, "As": 0, "Sb": 9, "Si": 0, "Ga": 0, "chalcogens": {"Te": 59, "S": 41}}, "nominal_atomic_percent": {"Ge": 20, "Sb": 9, "Te": 41.89, "S": 29.11}, "method": "One small cell of this glass, which a learned potential quenched from the melt. r²SCAN-D3 in the DFT code relaxed the atoms without spin, in a cell whose volume the potential had set, and HSE06 was run on the result. A gap lies between a cell's highest filled and lowest empty levels at Γ. The gap without tail states leaves about four orbitals per hundred atoms out of each band. The formation energy is from the elements' crystals, with no correction. The quench is many orders of magnitude faster than any real melt's, and the glass has no hydrogen or pores, so a deposited film may be denser or lighter. This composition may crystallise or unmix when it is really melted. In tests r²SCAN-D3 lowered the potential's resting cells by 20 to 75 meV/atom, so the potential's structures are approximate.", "check_against_measurements": "None of these values has been checked against measurements.", "atoms_in_the_cell": {"Ge": 16, "S": 24, "Sb": 8, "Te": 34}, "shows_crystalline_order": false, "formation_energy_ev_per_atom": -0.091, "r2scan_gap_ev": 0.387, "r2scan_gap_without_tail_states_ev": 1.296, "hse06_gap_ev": 0.536, "hse06_gap_without_tail_states_ev": 1.72, "relaxation": {"converged": true, "steps": 13, "energy_change_ev": -2.228, "largest_force_left_ev_per_angstrom": 0.035}, "structure_from_the_learned_potential": {"cubic_cell_side_angstrom": 13.844, "positions_angstrom": {"Ge": [[1.456, 0.908, 13.508], [1.605, 11.406, 0.796], [9.262, 12.772, 0.687], [11.369, 2.064, 1.648], [12.455, 2.003, 8.278], [1.459, 3.067, 12.051], [4.292, 8.077, 7.534], [3.764, 13.737, 13.638], [1.576, 6.203, 7.116], [11.399, 13.21, 13.119], [12.031, 12.482, 7.284], [6.706, 11.826, 5.72], [0.871, 0.765, 2.122], [12.113, 5.351, 7.709], [3.985, 2.559, 1.978], [9.931, 11.679, 10.254]], "S": [[0.238, 5.493, 8.789], [7.783, 11.952, 9.752], [0.349, 2.308, 6.908], [2.815, 3.469, 10.257], [5.292, 0.964, 1.106], [3.813, 11.61, 0.567], [11.088, 4.297, 1.596], [5.544, 12.227, 3.833], [12.851, 1.477, 3.197], [0.989, 12.404, 2.708], [7.483, 7.431, 2.465], [10.942, 0.575, 7.478], [10.571, 13.692, 10.995], [2.485, 1.727, 3.393], [3.694, 5.794, 7.632], [11.951, 1.596, 13.412], [11.123, 10.859, 8.54], [11.103, 3.691, 8.836], [1.048, 9.243, 0.801], [7.407, 12.316, 13.346], [4.408, 7.626, 0.771], [8.057, 13.542, 6.145], [10.877, 7.186, 7.972], [13.578, 1.242, 10.07]], "Sb": [[1.667, 1.041, 8.552], [6.774, 1.53, 5.055], [3.397, 12.187, 5.071], [5.014, 3.105, 11.484], [8.634, 6.255, 8.376], [6.176, 5.903, 0.992], [3.671, 7.312, 12.289], [7.469, 13.834, 11.399]], "Te": [[7.04, 9.552, 1.378], [5.087, 9.52, 11.141], [7.734, 5.687, 5.718], [3.088, 4.139, 0.082], [13.452, 4.953, 12.191], [9.221, 4.134, 11.677], [9.004, 3.268, 5.524], [2.723, 10.88, 10.612], [11.477, 11.892, 4.791], [12.18, 4.879, 5.148], [0.979, 5.527, 4.688], [12.808, 9.534, 4.344], [10.467, 9.996, 12.173], [5.853, 5.9, 11.222], [4.509, 13.745, 11.096], [8.148, 9.629, 5.625], [9.649, 6.365, 13.304], [4.77, 11.602, 7.478], [7.664, 2.733, 13.426], [4.896, 8.088, 4.855], [6.93, 2.758, 9.179], [7.491, 8.865, 8.231], [1.441, 8.854, 7.243], [1.067, 8.722, 10.041], [0.779, 12.334, 7.543], [13.383, 4.953, 1.095], [12.581, 9.409, 1.565], [0.315, 12.493, 12.557], [5.064, 2.136, 7.29], [8.301, 8.246, 11.736], [2.718, 9.561, 4.117], [9.045, 1.026, 2.264], [5.326, 4.356, 3.282], [9.264, 10.785, 2.432]]}}, "structure_relaxed_by_dft": {"cubic_cell_side_angstrom": 13.844, "positions_angstrom": {"Ge": [[1.464, 1.035, 13.38], [1.37, 11.583, 0.656], [9.282, 12.646, 0.816], [11.309, 1.958, 1.707], [12.589, 2.017, 8.214], [1.456, 3.257, 12.243], [4.286, 8.239, 7.666], [3.78, 0.035, 13.584], [1.731, 6.334, 7.069], [11.508, 12.894, 13.26], [12.285, 12.467, 7.282], [6.674, 11.72, 5.701], [0.837, 0.914, 1.961], [12.203, 5.529, 7.549], [3.977, 2.656, 1.951], [10.107, 11.438, 10.228]], "S": [[0.275, 5.548, 8.633], [7.966, 11.654, 9.724], [0.546, 2.356, 6.975], [2.529, 3.535, 10.353], [5.322, 1.162, 0.938], [3.573, 11.892, 0.822], [10.801, 4.15, 1.564], [5.522, 12.086, 3.837], [13.082, 1.969, 3.092], [0.299, 12.609, 2.328], [7.646, 7.263, 2.381], [11.11, 0.52, 7.508], [10.583, 13.429, 11.165], [2.599, 1.486, 3.272], [3.744, 5.869, 7.737], [11.892, 1.339, 13.523], [11.517, 10.816, 8.612], [11.177, 3.728, 8.436], [0.843, 9.436, 0.772], [7.438, 12.374, 13.41], [4.48, 7.58, 1.031], [7.943, 13.515, 6.127], [10.862, 7.212, 8.123], [13.501, 1.391, 10.14]], "Sb": [[1.788, 1.259, 8.827], [6.52, 1.417, 5.102], [3.312, 12.199, 5.049], [5.176, 3.108, 11.512], [8.653, 6.068, 8.109], [6.145, 5.752, 1.07], [3.74, 7.499, 12.47], [7.698, 13.677, 11.289]], "Te": [[6.8, 9.338, 1.452], [5.189, 9.766, 11.597], [8.413, 5.536, 5.343], [2.846, 4.371, 0.367], [13.332, 4.966, 12.257], [9.514, 4.02, 11.557], [8.892, 2.859, 5.693], [2.749, 10.735, 10.605], [11.594, 12.084, 4.821], [12.409, 5.639, 4.95], [1.282, 5.308, 4.73], [12.434, 9.456, 4.391], [10.65, 9.55, 11.915], [5.685, 6.007, 11.156], [4.696, 13.658, 11.144], [8.396, 9.715, 5.692], [9.437, 6.212, 13.193], [4.731, 11.618, 7.413], [7.652, 2.641, 13.052], [4.781, 8.3, 4.923], [6.75, 2.767, 9.136], [7.285, 8.535, 7.989], [1.329, 8.942, 7.303], [1.116, 8.578, 10.145], [0.981, 12.421, 7.739], [12.942, 5.166, 1.104], [12.351, 9.535, 1.648], [0.523, 12.682, 12.247], [4.836, 2.386, 7.178], [8.231, 8.109, 11.587], [2.452, 9.523, 4.301], [9.23, 0.742, 2.614], [5.238, 4.349, 3.445], [9.137, 10.549, 2.391]]}}, "run_times": ["a learned potential's quench at 0.5 K/ps in LAMMPS, 4 melts to a run, 4 runs (399 to 401 atoms): 7,702 to 8,303 s each on 4 vCPUs (AMD EPYC).", "a learned potential's quench of 6 small cells in LAMMPS (82 atoms): 253 s on 4 vCPUs (AMD EPYC).", "r²SCAN-D3 relaxation, 6 runs (78 to 82 atoms): 109 to 722 s each on 16 vCPUs (AMD EPYC, Intel Xeon).", "r²SCAN-D3 single point, 6 runs (78 to 82 atoms): 8 to 36 s each on 16 vCPUs (AMD EPYC, Intel Xeon).", "HSE06 single point, 6 runs (78 to 82 atoms): 48 to 117 s each on 16 vCPUs (Intel Xeon)."]}